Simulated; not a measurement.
{"formula": "Sr2Ti4O9F2", "space_group": "C2/m", "property": "Bader charges", "method": {"name": "r²SCAN, with Bader's analysis of the density", "program": "our DFT code", "known_error": "In our tests on over 100 crystals, our DFT code's and VASP's mean charges of an element differed by 0.01 e in the median, and by about 0.3 e at most, in perchlorates, where our DFT code's match a calculation with all the electrons."}, "notes": ["Sites are numbered by element in the order of the structure's list, and are given only where an element's atoms differ by 0.05 e or more.", "A Bader charge is not an oxidation state: in a salt it's usually smaller, and in an alloy it also counts how the atoms share the space.", "Our own script averages the atoms' charges, and gives any maximum of the density on a bond between two like atoms of a non-metal or metalloid to those atoms.", "The remaining notes are on the crystal's structure and ground state.", "In a wide-gap oxide of Ti, V, Nb, Ta, Mo or W, the gap in r²SCAN is typically 0 to 15% below the measured edge of absorption, by our tests."], "values": {"mean_charges_e": {"Sr": 1.7, "Ti": 2.34, "O": -1.23, "F": -0.85}, "charges_of_unlike_sites_e": {"O1": -1.24, "O2": -1.22, "O3": -1.19, "O4": -1.26, "O5": -1.24}, "mean_basin_volumes_Å3": {"Sr": 16.6, "Ti": 6.9, "O": 13.6, "F": 13.0}}, "structure": {"cell": {"a": 14.772, "b": 3.815, "c": 10.285, "beta": 133.86}, "sites": [["Sr", "4i", 0.4175, 0, 0.1476], ["Ti", "4i", 0.1168, 0, 0.544], ["Ti", "4i", 0.1624, 0, 0.2296], ["O", "2a", 0, 0, 0], ["O", "4i", 0.0639, 0, 0.6643], ["O", "4i", 0.1117, 0, 0.3421], ["O", "4i", 0.3042, 0, 0.7608], ["O", "4i", 0.3529, 0, 0.4364], ["F", "4i", 0.2084, 0, 0.0576]], "relaxed_in": "r²SCAN", "starting_structure": "a guess, made by putting other elements into another crystal's structure, and relaxing or resizing it with learned potentials"}, "ground_state": {"method": "r²SCAN", "program": "our DFT code", "energy_above_hull_meV_per_atom": 2, "magnetic_order": "none"}, "run_times": {"this_property": ["Our DFT code, r²SCAN single point with Bader charges (17 atoms, 180 k-points): 9 s on 16 vCPUs (AMD EPYC)."]}}